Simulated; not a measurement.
{"material": "R-3m CuAlO₂(01-12) on P6₃mc CdS(10-10)", "family": "junctions of semiconductors and insulators", "design": {"substrate": "CdS", "film": "CuAlO2", "fit": 1}, "method": "One abrupt interface between two stoichiometric slabs in vacuum, at 0 K, with the film strained to the substrate. Indices are on the axes of each space group's standard setting. Each crystal was relaxed beforehand in r²SCAN+rVV10 in VASP. The learned potential PET-MAD ranked its faces and endings, and with D3 chose the arrangement, and but for magnetic metals and some other magnets set the film's thinning and inner displacements and each slab's far face, which DFT holds as they are. r²SCAN+rVV10 in our DFT code (PAW, 480 eV, dipole correction) relaxed up to 6 Å on each side of the interface, and the same atoms of each slab alone, for up to three pairs of endings. The values are those of the pair with the highest work of separation less the cost of its two cuts, which is the potential's less what the bare slabs gain in DFT. Band edges are those of the unstrained bulk crystals in HSE06, plus any spin–orbit shift from r²SCAN in VASP, lined up by the atoms' potentials in each slab's middle, and followed to the interface along any field there.", "check_against_measurements": {"summary": "The valence offsets were compared with published measurements on 103 pairs, whatever face was measured, and the conduction offsets on 40, many of them derived from measured gaps. They were 0.91 and 0.93 eV off (root mean square). Half of the valence offsets were within 0.38 eV, but 19 missed by over 1 eV, and the worst by 3.9 eV. Sorted afterwards, those with a face that is said to be made neutral by a partly filled plane, or with a warning of a field, did no better than predicting no change, and those with a gap of over 6 eV were about 1.2 eV off. The work and the dipole are unchecked. About a fifth of the library was added after this comparison: most of its magnets, ordered alloys and semimetals, every crystal of over 24 atoms, and those with Pr, Nd or a noble gas.", "properties": {"valence offset": {"bar": "missed, with a mean error in a change of 0.92 eV, against a bar of 0.35 and 1.76 for predicting no change", "least_change_taken_as_resolved": "0.95 eV"}, "conduction offset": {"bar": "missed, with a mean error in a change of 0.70 eV, against a bar of 0.35 and 1.42 for predicting no change", "least_change_taken_as_resolved": "0.95 eV"}}}, "known_limit": "Our DFT code often warns that a k-mesh, which is shifted off Γ, lacks the crystal's symmetry. For 107 bulk crystals with that warning, the HSE06 gaps were within 0.1 eV of VASP's. Its effect on the slabs is untested.", "warnings": ["Nothing tests how far the two crystals would react in time, or whether this interface could be grown. Other faces, endings or oxygen contents can give very different values."], "substrate": {"formula": "CdS", "space_group": "P6_3mc", "lattice_lengths_A": [4.149, 4.149, 6.761], "face": "(10-10)", "cells_in_the_ending": 1, "outer_planes_before_relaxing": "CdS, CdS at 1.2 Å", "on_the_relaxed_bare_face": "each element's outermost atom lies at a depth of 0.0 Å for S and 0.8 Å for Cd", "hse06_gap_eV": 2.19, "r2scan_rvv10_gap_without_spin_orbit_coupling_eV": 1.59, "spin_orbit_coupling_included": true, "bare_ionisation_energy_eV": 6.74, "bare_electron_affinity_eV": 4.55}, "film": {"formula": "CuAlO2", "space_group": "R-3m", "lattice_lengths_A": [2.834, 2.834, 16.945], "face": "(01-12)", "cells_in_the_ending": 1, "outer_planes_before_relaxing": "O, CuAl at 0.5 Å, O at 1.0 Å, O at 2.4 Å", "on_the_relaxed_bare_face": "each element's outermost atom lies at a depth of 0.0 Å for O, 0.5 Å for Cu and 0.5 Å for Al", "note": "The lattice lengths are the unstrained crystal's, and the bare levels the strained film's.", "hse06_gap_eV": 3.5, "r2scan_rvv10_gap_without_spin_orbit_coupling_eV": 2.24, "spin_orbit_coupling_included": true, "bare_ionisation_energy_eV": 5.83, "bare_electron_affinity_eV": 2.33}, "fit": "5 cells of CuAlO₂(01-12) on 3 of CdS(10-10), with [4-1-3-1] along [1-21-3], in 84.2 Å² and 232 atoms; the film is strained by +4.1% and −3.0% in the plane and −0.4% along its normal", "values": {"valence_offset_eV": 0.49, "conduction_offset_eV": 1.8, "work_of_separation_J_per_m2": 0.52, "shortest_distance_across_A": 2.34, "interface_dipole_eV": -0.42, "alignment": "staggered (type II), with the lower conduction edge in CdS and the higher valence edge in CuAlO₂"}, "standard_errors": {}, "definitions": {"valence_offset_eV": "The film's valence edge less the substrate's.", "conduction_offset_eV": "The film's conduction edge less the substrate's.", "work_of_separation_J_per_m2": "The energy to part the interface into two relaxed slabs, with the film still strained.", "shortest_distance_across_A": "The shortest distance between an atom of the substrate and one of the film.", "interface_dipole_eV": "How far joining raises the film's levels against the substrate's, from where a common vacuum level puts them."}, "search": ["the learned potential PET-MAD, with D3's dispersion, relaxed 32 placings, and has a work of separation of 0.51 J/m² for this one", "CdS ends, before relaxing and in one cell of its face, in CdS, CdS at 1.2 Å", "CuAlO₂ ends, before relaxing and in one cell of its face, in O, CuAl at 0.5 Å, O at 1.0 Å, O at 2.4 Å"], "other_endings": [], "bonding": "shortest distance across 2.34 Å (O–Cd, the film's atom first); contacts within 1.17 times their covalent radii and 0.7 Å of both atoms' shortest: O–Cd 1.2 per nm² at 2.34 Å, Cu–S 1.2 per nm² at 2.55 Å, Al–S 1.2 per nm² at 2.61 Å, Cu–Cd 3.6 per nm² at 2.87–3.00 Å", "structure": {"cell_A": [[4.149, 6.761, 0.0], [-8.298, 6.761, 0.0], [0.0, 0.0, 51.84]], "symbols": "Cd S Cd S Cd S Cd S Cd S Cd S Cd S Cd S Cd S Cd S Cd S Cd S Cd S Cd S Cd S Cd S Cd S Cd S Cd S Cd S Cd S Cd S Cd S Cd S Cd S Cd S Cd S Cd S Cd S Cd S Cd S Cd S Cd S Cd S Cd S Cd S O Cu Al O O Cu Al O O Cu Al O O Cu Al O O Cu Al O O Cu Al O O Cu Al O O Cu Al O O Cu Al O O Cu Al O O Cu Al O O Cu Al O O Cu Al O O Cu Al O O Cu Al O O Cu Al O O Cu Al O O Cu Al O O Cu Al O O Cu Al O O Cu Al O O Cu Al O O Cu Al O O Cu Al O O Cu Al O O Cu Al O O Cu Al O O Cu Al O O Cu Al O O Cu Al O O Cu Al O O Cu Al O O Cu Al O O Cu Al O O Cu Al O O Cu Al O O Cu Al O O Cu Al O O Cu Al O O Cu Al O", "substrate_atoms": 72, "positions_from_the_learned_potential_A": [[-2.07, 6.3, 7.33], [-2.07, 10.78, 6.58], [-4.15, 10.13, 7.82], [-4.15, 7.54, 7.97], [0.0, 6.71, 10.39], [-4.15, 4.18, 10.29], [-2.07, 10.14, 11.51], [-2.07, 7.6, 11.51], [-2.07, 6.76, 13.91], [-2.07, 10.98, 13.91], [-4.15, 10.14, 15.11], [-4.15, 7.6, 15.11], [-0.0, 6.76, 17.5], [-4.15, 4.22, 17.5], [-2.07, 10.14, 18.7], [-2.07, 7.6, 18.7], [-2.07, 6.76, 21.1], [-2.07, 10.98, 21.1], [-4.14, 10.11, 22.27], [-4.14, 7.58, 22.29], [0.08, 6.9, 24.92], [-4.22, 4.21, 24.56], [-1.96, 9.85, 25.73], [-2.17, 7.37, 26.04], [-6.22, 6.3, 7.33], [2.07, 4.02, 6.58], [0.0, 3.36, 7.82], [0.0, 0.77, 7.97], [-4.15, 6.71, 10.39], [-4.15, 10.94, 10.29], [2.07, 3.38, 11.51], [-6.22, 7.6, 11.51], [-6.22, 6.76, 13.91], [2.07, 4.22, 13.91], [0.0, 3.38, 15.11], [0.0, 0.84, 15.11], [-4.15, 6.76, 17.5], [-4.15, 10.98, 17.5], [2.07, 3.38, 18.7], [-6.22, 7.6, 18.7], [-6.22, 6.76, 21.1], [2.07, 4.22, 21.1], [0.02, 3.45, 22.29], [-0.01, 0.9, 22.18], [-4.24, 6.78, 24.7], [-4.13, 10.78, 24.76], [-6.26, 9.73, 25.68], [-6.44, 7.27, 25.74], [2.08, 6.3, 7.33], [-2.07, 4.02, 6.58], [0.0, 10.13, 7.82], [0.0, 7.54, 7.97], [-4.15, 13.47, 10.39], [0.0, 4.18, 10.29], [-2.07, 3.38, 11.51], [2.07, 7.6, 11.51], [2.07, 6.76, 13.91], [-2.07, 4.22, 13.91], [-4.15, 3.38, 15.11], [0.0, 7.6, 15.11], [-0.0, 0.0, 17.5], [-0.0, 4.22, 17.5], [-2.07, 3.38, 18.7], [2.07, 7.6, 18.7], [2.07, 6.76, 21.1], [-2.07, 4.22, 21.1], [-0.02, 10.04, 22.17], [-0.01, 7.52, 22.39], [-4.23, 13.31, 24.42], [0.17, 4.34, 24.7], [-2.02, 3.31, 25.08], [2.3, 7.75, 25.75], [-2.24, 4.25, 45.26], [-0.47, 4.61, 44.8], [-3.61, 5.32, 44.72], [-0.32, 10.38, 44.41], [-3.41, 5.4, 42.88], [-1.63, 5.74, 42.44], [-4.14, 3.71, 42.47], [-5.67, 4.74, 41.98], [-3.73, 3.84, 40.61], [-1.95, 4.19, 40.12], [-5.27, 4.87, 40.12], [-0.17, 4.55, 39.61], [-4.82, 5.03, 38.28], [-3.04, 5.39, 37.77], [0.28, 4.71, 37.77], [-1.26, 5.74, 37.26], [-0.93, 10.28, 35.93], [-3.3, 3.88, 35.42], [-0.81, 5.91, 35.42], [-1.52, 4.23, 34.91], [-0.36, 6.07, 33.58], [-4.39, 5.07, 33.07], [-1.07, 4.4, 33.07], [-2.61, 5.42, 32.59], [-0.68, 4.51, 31.2], [-0.56, 10.27, 30.79], [-2.22, 5.55, 30.74], [-2.95, 3.85, 30.33], [-1.89, 5.62, 28.83], [-0.1, 5.91, 28.46], [-2.76, 3.95, 28.51], [-4.1, 5.04, 27.92], [-1.41, 1.54, 45.26], [0.36, 1.9, 44.8], [-2.78, 2.61, 44.72], [0.51, 7.68, 44.41], [-2.58, 2.69, 42.88], [-0.8, 3.04, 42.44], [0.84, 7.77, 42.47], [-0.69, 8.8, 41.98], [1.25, 7.9, 40.61], [-1.12, 1.49, 40.12], [-0.29, 8.92, 40.12], [0.66, 1.84, 39.61], [0.16, 9.09, 38.28], [-2.21, 2.68, 37.77], [1.11, 2.01, 37.77], [-0.43, 3.04, 37.26], [-0.1, 7.58, 35.93], [1.68, 7.93, 35.42], [0.02, 3.2, 35.42], [-0.69, 1.53, 34.91], [0.47, 3.37, 33.58], [0.59, 9.13, 33.07], [-0.24, 1.69, 33.07], [-1.78, 2.71, 32.57], [0.16, 1.82, 31.19], [0.28, 7.56, 30.72], [-1.39, 2.83, 30.7], [2.05, 7.92, 30.23], [-1.07, 2.94, 28.75], [0.73, 3.3, 28.39], [2.25, 7.97, 28.3], [0.83, 9.1, 27.94], [-4.73, 12.36, 45.26], [-7.11, 5.96, 44.8], [2.2, 6.67, 44.72], [1.34, 4.97, 44.41], [2.4, 6.75, 42.88], [0.03, 0.33, 42.44], [1.67, 5.06, 42.47], [0.14, 6.09, 41.98], [2.08, 5.19, 40.61], [-4.44, 12.3, 40.12], [0.54, 6.22, 40.12], [-6.81, 5.9, 39.61], [0.99, 6.39, 38.28], [2.77, 6.74, 37.77], [-6.36, 6.06, 37.77], [-7.9, 7.09, 37.26], [0.73, 4.88, 35.93], [2.51, 5.23, 35.42], [-7.45, 7.26, 35.42], [-4.01, 12.35, 34.91], [-7.0, 7.42, 33.58], [1.42, 6.42, 33.07], [-3.56, 12.51, 33.07], [3.2, 6.77, 32.56], [-3.15, 12.64, 31.19], [1.1, 4.86, 30.76], [3.6, 6.91, 30.68], [2.89, 5.19, 30.31], [-0.23, 0.2, 28.74], [-6.7, 7.31, 28.19], [3.09, 5.28, 28.49], [1.64, 6.25, 28.06], [-3.9, 9.66, 45.26], [-2.13, 10.02, 44.8], [-5.27, 10.73, 44.72], [-6.12, 9.03, 44.41], [-5.07, 10.81, 42.88], [-3.29, 11.15, 42.44], [-5.8, 9.12, 42.47], [0.97, 3.39, 41.98], [-5.39, 9.25, 40.61], [-3.61, 9.6, 40.12], [1.37, 3.52, 40.12], [-1.83, 9.96, 39.61], [1.82, 3.68, 38.28], [-4.7, 10.79, 37.77], [-1.38, 10.12, 37.77], [-2.92, 11.15, 37.26], [-6.74, 8.93, 35.93], [-4.96, 9.28, 35.42], [-2.47, 11.31, 35.42], [-3.18, 9.64, 34.91], [-2.02, 11.48, 33.58], [2.25, 3.72, 33.07], [-2.73, 9.8, 33.07], [-4.27, 10.84, 32.59], [-2.33, 9.94, 31.22], [-6.38, 8.93, 30.76], [-3.86, 10.97, 30.75], [-4.6, 9.3, 30.34], [-3.54, 11.05, 28.76], [-1.73, 11.42, 28.29], [-4.34, 9.35, 28.54], [-5.76, 10.38, 27.9], [-3.07, 6.95, 45.26], [-1.3, 7.31, 44.8], [-4.44, 8.02, 44.72], [-5.29, 6.32, 44.41], [-4.24, 8.1, 42.88], [-2.46, 8.45, 42.44], [-4.97, 6.42, 42.47], [-6.5, 7.44, 41.98], [-4.56, 6.55, 40.61], [-2.78, 6.89, 40.12], [-6.1, 7.57, 40.12], [-1.0, 7.25, 39.61], [-5.65, 7.74, 38.28], [-3.87, 8.09, 37.77], [-0.55, 7.41, 37.77], [-2.09, 8.45, 37.26], [-5.91, 6.23, 35.93], [-4.13, 6.58, 35.42], [-1.64, 8.61, 35.42], [-2.35, 6.94, 34.91], [-1.19, 8.78, 33.58], [-5.22, 7.78, 33.07], [-1.9, 7.1, 33.07], [-3.44, 8.12, 32.59], [-1.49, 7.22, 31.22], [-5.53, 6.24, 30.73], [-3.04, 8.24, 30.75], [-3.75, 6.57, 30.29], [-2.68, 8.41, 28.9], [-0.93, 8.77, 28.38], [-3.45, 6.69, 28.39], [-4.86, 7.75, 28.02]], "relaxed_positions_A": [[-2.07, 6.3, 7.33], [-2.07, 10.78, 6.58], [-4.15, 10.13, 7.82], [-4.15, 7.54, 7.97], [0.0, 6.71, 10.39], [-4.15, 4.18, 10.29], [-2.07, 10.14, 11.51], [-2.07, 7.6, 11.51], [-2.07, 6.76, 13.91], [-2.07, 10.98, 13.91], [-4.15, 10.14, 15.11], [-4.15, 7.6, 15.11], [0.0, 6.76, 17.5], [-4.15, 4.22, 17.5], [-2.07, 10.14, 18.7], [-2.07, 7.6, 18.7], [-2.07, 6.76, 21.1], [-2.07, 10.98, 21.1], [-4.14, 10.11, 22.3], [-4.15, 7.58, 22.27], [0.07, 6.91, 24.93], [-4.23, 4.22, 24.56], [-1.93, 9.93, 25.88], [-2.17, 7.41, 26.03], [-6.22, 6.3, 7.33], [2.07, 4.02, 6.58], [0.0, 3.36, 7.82], [0.0, 0.77, 7.97], [-4.15, 6.71, 10.39], [-4.15, 10.94, 10.29], [2.07, 3.38, 11.51], [-6.22, 7.6, 11.51], [-6.22, 6.76, 13.91], [2.07, 4.22, 13.91], [0.0, 3.38, 15.11], [0.0, 0.84, 15.11], [-4.15, 6.76, 17.5], [-4.15, 10.98, 17.5], [2.07, 3.38, 18.7], [-6.22, 7.6, 18.7], [-6.22, 6.76, 21.1], [2.07, 4.22, 21.1], [0.02, 3.44, 22.3], [-0.01, 0.9, 22.17], [-4.22, 6.79, 24.69], [-4.12, 10.77, 24.78], [-6.27, 9.75, 25.72], [-6.43, 7.29, 25.71], [2.08, 6.3, 7.33], [-2.07, 4.02, 6.58], [0.0, 10.13, 7.82], [0.0, 7.54, 7.97], [-4.15, 13.47, 10.39], [0.0, 4.18, 10.29], [-2.07, 3.38, 11.51], [2.07, 7.6, 11.51], [2.07, 6.76, 13.91], [-2.07, 4.22, 13.91], [-4.15, 3.38, 15.11], [0.0, 7.6, 15.11], [0.0, 0.0, 17.5], [0.0, 4.22, 17.5], [-2.07, 3.38, 18.7], [2.07, 7.6, 18.7], [2.07, 6.76, 21.1], [-2.07, 4.22, 21.1], [-0.02, 10.04, 22.18], [-0.0, 7.53, 22.38], [-4.22, 13.29, 24.42], [0.16, 4.35, 24.7], [-2.03, 3.32, 25.14], [2.31, 7.74, 25.73], [-2.26, 4.25, 45.26], [-0.49, 4.61, 44.8], [-3.63, 5.32, 44.72], [-0.33, 10.38, 44.41], [-3.43, 5.4, 42.89], [-1.65, 5.74, 42.45], [-4.15, 3.71, 42.47], [-5.69, 4.74, 41.99], [-3.75, 3.84, 40.62], [-1.97, 4.19, 40.12], [-5.29, 4.87, 40.12], [-0.19, 4.55, 39.61], [-4.84, 5.03, 38.29], [-3.06, 5.39, 37.78], [0.26, 4.71, 37.77], [-1.28, 5.74, 37.26], [-0.95, 10.29, 35.94], [-3.32, 3.88, 35.43], [-0.83, 5.91, 35.43], [-1.54, 4.23, 34.92], [-0.38, 6.07, 33.59], [-4.41, 5.07, 33.08], [-1.09, 4.4, 33.08], [-2.63, 5.42, 32.59], [-0.69, 4.51, 31.21], [-0.57, 10.27, 30.8], [-2.23, 5.55, 30.74], [-2.95, 3.86, 30.33], [-1.89, 5.63, 28.84], [-0.09, 5.93, 28.47], [-2.75, 3.96, 28.52], [-4.09, 5.04, 27.92], [-1.43, 1.54, 45.26], [0.34, 1.9, 44.8], [-2.8, 2.61, 44.72], [0.5, 7.68, 44.41], [-2.6, 2.69, 42.89], [-0.82, 3.04, 42.45], [0.82, 7.77, 42.47], [-0.71, 8.8, 41.99], [1.23, 7.9, 40.62], [-1.14, 1.49, 40.12], [-0.31, 8.92, 40.12], [0.64, 1.84, 39.61], [0.14, 9.09, 38.29], [-2.23, 2.68, 37.78], [1.09, 2.01, 37.77], [-0.45, 3.04, 37.26], [-0.12, 7.58, 35.94], [1.66, 7.93, 35.43], [0.0, 3.2, 35.43], [-0.71, 1.53, 34.92], [0.45, 3.37, 33.59], [0.57, 9.13, 33.08], [-0.26, 1.69, 33.08], [-1.8, 2.71, 32.58], [0.14, 1.82, 31.2], [0.28, 7.57, 30.75], [-1.39, 2.83, 30.71], [2.04, 7.92, 30.24], [-1.07, 2.95, 28.76], [0.75, 3.29, 28.42], [2.26, 7.98, 28.33], [0.84, 9.11, 27.94], [-4.75, 12.36, 45.26], [-7.13, 5.96, 44.8], [2.18, 6.67, 44.72], [1.33, 4.97, 44.41], [2.38, 6.75, 42.89], [0.01, 0.34, 42.45], [1.65, 5.07, 42.47], [0.12, 6.09, 41.99], [2.06, 5.19, 40.62], [-4.46, 12.3, 40.12], [0.52, 6.22, 40.12], [-6.83, 5.9, 39.61], [0.97, 6.39, 38.29], [2.75, 6.74, 37.78], [-6.38, 6.06, 37.77], [-7.92, 7.1, 37.26], [0.71, 4.88, 35.94], [2.49, 5.23, 35.43], [-7.47, 7.26, 35.43], [-4.03, 12.35, 34.92], [-7.01, 7.42, 33.59], [1.4, 6.42, 33.08], [-3.58, 12.51, 33.08], [3.18, 6.77, 32.57], [-3.16, 12.65, 31.2], [1.09, 4.86, 30.77], [3.59, 6.91, 30.69], [2.89, 5.19, 30.31], [-0.22, 0.21, 28.76], [-6.7, 7.34, 28.25], [3.09, 5.3, 28.5], [1.65, 6.27, 28.07], [-3.92, 9.66, 45.26], [-2.15, 10.02, 44.8], [-5.29, 10.73, 44.72], [-6.14, 9.03, 44.41], [-5.09, 10.81, 42.89], [-3.31, 11.15, 42.45], [-5.81, 9.12, 42.47], [0.95, 3.39, 41.99], [-5.41, 9.25, 40.62], [-3.63, 9.6, 40.12], [1.35, 3.52, 40.12], [-1.85, 9.96, 39.61], [1.8, 3.68, 38.29], [-4.72, 10.79, 37.78], [-1.4, 10.12, 37.77], [-2.94, 11.15, 37.26], [-6.75, 8.93, 35.94], [-4.98, 9.29, 35.43], [-2.49, 11.31, 35.43], [-3.2, 9.64, 34.92], [-2.04, 11.48, 33.59], [2.23, 3.72, 33.08], [-2.75, 9.81, 33.08], [-4.28, 10.83, 32.6], [-2.34, 9.94, 31.23], [-6.38, 8.93, 30.76], [-3.86, 10.97, 30.76], [-4.6, 9.3, 30.35], [-3.53, 11.06, 28.78], [-1.72, 11.43, 28.32], [-4.33, 9.35, 28.55], [-5.74, 10.4, 27.91], [-3.09, 6.95, 45.26], [-1.32, 7.31, 44.8], [-4.46, 8.02, 44.72], [-5.31, 6.32, 44.41], [-4.26, 8.1, 42.89], [-2.48, 8.45, 42.45], [-4.98, 6.42, 42.47], [-6.52, 7.44, 41.99], [-4.58, 6.55, 40.62], [-2.8, 6.9, 40.12], [-6.12, 7.57, 40.12], [-1.02, 7.25, 39.61], [-5.66, 7.74, 38.29], [-3.89, 8.09, 37.78], [-0.57, 7.42, 37.77], [-2.11, 8.45, 37.26], [-5.92, 6.23, 35.94], [-4.15, 6.58, 35.43], [-1.66, 8.61, 35.43], [-2.37, 6.94, 34.92], [-1.21, 8.78, 33.59], [-5.24, 7.78, 33.08], [-1.92, 7.1, 33.08], [-3.46, 8.12, 32.59], [-1.5, 7.23, 31.23], [-5.54, 6.24, 30.73], [-3.04, 8.25, 30.75], [-3.76, 6.57, 30.29], [-2.67, 8.41, 28.91], [-0.91, 8.78, 28.4], [-3.45, 6.69, 28.4], [-4.85, 7.76, 28.02]], "largest_force_eV_per_A": 0.032}, "run_times": ["structure search with the learned potential PET-MAD and D3 (232 atoms): 601 s on 16 vCPUs (AMD EPYC).", "r²SCAN+rVV10 potentials and edges of a bulk crystal in our DFT code, 2 runs (4 atoms): 5 s each on 16 vCPUs (AMD EPYC, Intel Xeon).", "HSE06 band edges of a bulk crystal in our DFT code, 2 runs (4 atoms): 6 to 23 s each on 16 vCPUs (AMD EPYC, Intel Xeon).", "r²SCAN+rVV10 relaxation of a slab in our DFT code, 3 runs (72 to 232 atoms): 54 to 574 s each on 16 vCPUs (AMD EPYC, Intel Xeon).", "r²SCAN+rVV10 single point of a slab in our DFT code, 3 runs (72 to 232 atoms): 57 to 456 s each on 16 vCPUs (AMD EPYC)."]}